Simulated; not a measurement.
{"material": "Pnma IrGe(011) on Pbcn Rh₂O₃(010)", "family": "metals on semiconductors and insulators", "design": {"substrate": "Rh2O3", "film": "IrGe", "fit": 1}, "method": "One abrupt interface between two stoichiometric slabs in vacuum, at 0 K, with the film strained to the substrate. Indices are on the axes of each space group's standard setting. Each crystal was relaxed beforehand in r²SCAN+rVV10 in VASP. The learned potential PET-MAD ranked its faces and endings, and with D3 chose the arrangement, and but for magnetic metals and some other magnets set the film's thinning and inner displacements and each slab's far face, which DFT holds as they are. r²SCAN+rVV10 in our DFT code (PAW, 480 eV, dipole correction) relaxed up to 6 Å on each side of the interface, and the same atoms of each slab alone, for up to three pairs of endings. The values are those of the pair with the highest work of separation less the cost of its two cuts, which is the potential's less what the bare slabs gain in DFT. Band edges are those of the unstrained bulk crystals in HSE06, plus any spin–orbit shift from r²SCAN in VASP, lined up by the atoms' potentials in each slab's middle, and followed to the interface along any field there.", "check_against_measurements": {"summary": "The barriers were compared with published measurements on 249 pairs, whatever face was measured and with a pair's two barriers related by its measured gap, and were 0.45 eV off for electrons and 0.53 for holes (root mean square), with the largest misses on wide gaps. Their differences between two substrates under one metal beat predicting none, though for electrons only narrowly without the gaps of over 5 eV, but those between two metals on one substrate didn't: they were 0.44 eV off against 0.38, though 70% of those measured at 0.2 eV or more had the right sign. The works were compared with those of 62 pairs, mostly from liquid drops on ceramics or glass and then raised by 28% (the median by which the solid metals' calculated surface energies exceed their liquids' measured surface tensions), and were 0.76 J/m² too high on average, most of all on nitrides, SiC and diamond, and their differences were worse than predicting none (1.04 against 0.54 J/m²). The dipole is unchecked. Where two metals' barriers were calculated to differ by 0.65 eV or more, the measured difference was typically a third of that, so a ranking of metals is the calculation's, and may not hold in real contacts. The 25 electron barriers that were calculated at 0.6 eV or less, with 1.5 eV or more for holes, were 0.5 eV too low on average. About a fifth of the library was added after this comparison: most of its magnets, ordered alloys and semimetals, every crystal of over 24 atoms, and those with Pr, Nd or a noble gas. Eleven electron barriers with those metals, seven of them Cr's, were then 0.77 eV off, or 0.43 without Cr on BN, which was 2.2 eV too low. Three more were stopped unfinished.", "properties": {"electron barrier": {"bar": "missed, with an error in a change of substrate of 0.63 eV, against a bar of 0.40 and 1.31 for predicting no change", "least_change_taken_as_resolved": "0.65 eV"}, "hole barrier": {"bar": "missed, with an error in a change of substrate of 0.80 eV, against a bar of 0.40 and 1.71 for predicting no change", "least_change_taken_as_resolved": "0.8 eV"}}, "failed": {"a barrier's change between two metals on one substrate": "an error of 0.44 eV, against a bar of 0.40 and 0.38 for predicting no change", "work of separation": "an error in a change of 1.04 J/m², against a bar of 0.45 and 0.54 for predicting no change"}}, "known_limit": "Against measurements of liquid metals on crystals with a gap, this method's works of separation did worse than predicting no change. They are those of ideal, clean faces, and can be many times the measured ones, above all on diamond, SiC and nitrides.", "warnings": ["Nothing tests how far the two crystals would react in time, or whether this interface could be grown. Other faces, endings or oxygen contents can give very different values."], "caution": "Some of these results are doubtful; see the notes after them.", "substrate": {"formula": "Rh2O3", "space_group": "Pbcn", "lattice_lengths_A": [7.244, 5.177, 5.38], "face": "(010)", "cells_in_the_ending": 1, "outer_planes_before_relaxing": "O₃, Rh₄ at 1.0 Å, O₃ at 1.9 Å, O₃ at 2.8 Å", "on_the_relaxed_bare_face": "each element's outermost atom lies at a depth of 0.0 Å for O and 0.9 Å for Rh", "hse06_gap_eV": 2.56, "r2scan_rvv10_gap_without_spin_orbit_coupling_eV": 0.99, "spin_orbit_coupling_included": true, "bare_ionisation_energy_eV": 7.21, "bare_electron_affinity_eV": 4.65}, "film": {"formula": "IrGe", "space_group": "Pnma", "lattice_lengths_A": [5.56, 3.551, 6.255], "face": "(011)", "cells_in_the_ending": 1, "outer_planes_before_relaxing": "Ge₂, Ir₄ at 1.0 Å, Ge₂ at 2.0 Å", "on_the_relaxed_bare_face": "each element's outermost atom lies at a depth of 0.0 Å for Ge and 0.7 Å for Ir", "note": "The lattice lengths are the unstrained crystal's, and the bare levels the strained film's.", "bare_work_function_eV": 4.77}, "fit": "1 cell of IrGe(011) on 1 of Rh₂O₃(010), with [100] along [001], in 39.0 Å² and 122 atoms; the film is strained by +0.7% and −3.2% in the plane and +1.5% along its normal", "values": {"electron_barrier_eV": 1.25, "hole_barrier_eV": 1.31, "work_of_separation_J_per_m2": 2.7, "shortest_distance_across_A": 2.01, "interface_dipole_eV": -1.14}, "standard_errors": {}, "definitions": {"electron_barrier_eV": "The substrate's conduction edge less the Fermi level.", "hole_barrier_eV": "The Fermi level less the substrate's valence edge.", "work_of_separation_J_per_m2": "The energy to part the interface into two relaxed slabs, with the film still strained.", "shortest_distance_across_A": "The shortest distance between an atom of the substrate and one of the film.", "interface_dipole_eV": "How far joining raises the film's levels against the substrate's, from where a common vacuum level puts them."}, "search": ["the learned potential PET-MAD, with D3's dispersion, relaxed 32 placings, and has a work of separation of 2.47 J/m² for this one", "Rh₂O₃ ends, before relaxing and in one cell of its face, in O₃, Rh₄ at 1.0 Å, O₃ at 1.9 Å, O₃ at 2.8 Å", "IrGe ends, before relaxing and in one cell of its face, in Ge₂, Ir₄ at 1.0 Å, Ge₂ at 2.0 Å"], "other_endings": [], "bonding": "shortest distance across 2.01 Å (Ir–O, the film's atom first); contacts within 1.17 times their covalent radii and 0.7 Å of both atoms' shortest: Ir–O 7.7 per nm² at 2.01–2.32 Å, Ge–Rh 10.3 per nm² at 2.30–2.96 Å, Ir–Rh 5.1 per nm² at 2.78–3.03 Å", "structure": {"cell_A": [[5.38, 0.0, 0.0], [0.0, 7.244, 0.0], [0.0, 0.0, 48.0]], "symbols": "O O O Rh Rh Rh Rh O O O O O O Rh Rh Rh Rh O O O O O O Rh Rh Rh Rh O O O O O O Rh Rh Rh Rh O O O O O O Rh Rh Rh Rh O O O O O O Rh Rh Rh Rh O O O O O O Rh Rh Rh Rh O O O O O O Rh Rh Rh Rh O O O O O O Rh Rh Rh Rh O O O Ge Ge Ir Ir Ir Ir Ge Ge Ge Ge Ir Ir Ir Ir Ge Ge Ge Ge Ir Ir Ir Ir Ge Ge Ge Ge Ir Ir Ir Ir Ge Ge", "substrate_atoms": 90, "positions_from_the_learned_potential_A": [[4.03, 0.0, 6.59], [4.71, 2.54, 6.84], [3.36, 4.7, 6.84], [2.85, 2.88, 7.55], [5.22, 4.37, 7.56], [0.07, 0.79, 7.5], [2.61, 6.45, 7.5], [2.08, 1.1, 8.21], [0.61, 6.15, 8.21], [1.34, 3.62, 8.6], [4.03, 3.62, 9.1], [3.26, 6.16, 9.39], [4.81, 1.08, 9.39], [5.23, 6.47, 10.1], [2.84, 0.78, 10.1], [2.52, 4.39, 10.13], [0.17, 2.85, 10.13], [0.61, 4.71, 10.87], [2.08, 2.53, 10.87], [1.35, 7.24, 11.16], [4.04, 0.0, 11.68], [4.77, 2.53, 11.98], [3.3, 4.72, 11.98], [2.85, 2.85, 12.72], [5.22, 4.4, 12.72], [0.16, 0.77, 12.72], [2.53, 6.47, 12.72], [2.08, 1.1, 13.47], [0.61, 6.15, 13.47], [1.34, 3.62, 13.76], [4.04, 3.62, 14.28], [3.3, 6.15, 14.57], [4.77, 1.1, 14.57], [5.22, 6.47, 15.31], [2.85, 0.77, 15.31], [2.53, 4.4, 15.31], [0.16, 2.85, 15.31], [0.61, 4.72, 16.06], [2.08, 2.53, 16.06], [1.34, 0.0, 16.34], [4.04, 0.0, 16.87], [4.77, 2.53, 17.15], [3.3, 4.72, 17.15], [2.85, 2.85, 17.9], [5.22, 4.4, 17.9], [0.16, 0.77, 17.9], [2.53, 6.47, 17.9], [2.08, 1.1, 18.64], [0.61, 6.15, 18.64], [1.34, 3.62, 18.93], [4.04, 3.62, 19.46], [3.3, 6.15, 19.74], [4.77, 1.1, 19.74], [5.22, 6.47, 20.49], [2.85, 0.77, 20.49], [2.53, 4.4, 20.49], [0.16, 2.85, 20.49], [0.61, 4.72, 21.23], [2.08, 2.53, 21.23], [1.34, 0.0, 21.52], [4.04, 0.0, 22.04], [4.77, 2.53, 22.33], [3.3, 4.72, 22.33], [2.85, 2.85, 23.08], [5.22, 4.4, 23.08], [0.16, 0.77, 23.08], [2.53, 6.47, 23.08], [2.08, 1.1, 23.82], [0.61, 6.15, 23.82], [1.34, 3.62, 24.11], [4.03, 3.62, 24.64], [3.29, 6.15, 24.93], [4.79, 1.1, 24.93], [5.22, 6.48, 25.66], [2.86, 0.76, 25.66], [2.52, 4.39, 25.68], [0.16, 2.86, 25.68], [0.58, 4.72, 26.38], [2.1, 2.53, 26.41], [1.38, 7.21, 26.62], [4.03, 0.01, 27.23], [4.76, 2.58, 27.56], [3.25, 4.71, 27.55], [2.79, 2.86, 28.36], [5.22, 4.44, 28.3], [0.13, 0.83, 28.25], [2.54, 6.47, 28.33], [2.03, 1.07, 29.02], [0.6, 6.24, 29.04], [1.38, 3.84, 29.22], [1.97, 3.53, 41.41], [1.18, 7.15, 41.41], [2.96, 1.44, 40.65], [0.19, 5.05, 40.65], [2.9, 5.59, 40.49], [0.25, 1.97, 40.49], [3.94, 3.51, 39.54], [4.58, 7.13, 39.54], [1.84, 1.69, 38.5], [1.31, 5.31, 38.5], [2.93, 6.9, 37.56], [0.22, 3.28, 37.56], [2.91, 3.7, 37.29], [0.24, 0.08, 37.29], [3.95, 1.66, 36.39], [4.58, 5.27, 36.4], [1.92, 7.18, 35.32], [1.23, 3.55, 35.33], [2.92, 5.11, 34.44], [0.23, 1.49, 34.43], [2.93, 1.97, 34.18], [0.21, 5.61, 34.16], [3.92, 7.14, 33.19], [4.63, 3.52, 33.24], [1.87, 5.22, 32.24], [1.22, 1.6, 32.21], [3.0, 3.17, 31.35], [0.16, 6.62, 31.24], [2.79, 0.13, 31.02], [0.29, 3.6, 30.88], [3.74, 5.23, 30.23], [4.59, 1.53, 30.27]], "relaxed_positions_A": [[4.03, 0.0, 6.59], [4.71, 2.54, 6.84], [3.36, 4.7, 6.84], [2.85, 2.88, 7.55], [5.22, 4.37, 7.56], [0.07, 0.79, 7.5], [2.61, 6.45, 7.5], [2.08, 1.1, 8.21], [0.61, 6.15, 8.21], [1.34, 3.62, 8.6], [4.03, 3.62, 9.1], [3.26, 6.16, 9.39], [4.81, 1.08, 9.39], [5.23, 6.47, 10.1], [2.84, 0.78, 10.1], [2.52, 4.39, 10.13], [0.17, 2.85, 10.13], [0.61, 4.71, 10.87], [2.08, 2.53, 10.87], [1.35, 7.24, 11.16], [4.04, 0.0, 11.68], [4.77, 2.53, 11.98], [3.3, 4.72, 11.98], [2.85, 2.85, 12.72], [5.22, 4.4, 12.72], [0.16, 0.77, 12.72], [2.53, 6.47, 12.72], [2.08, 1.1, 13.47], [0.61, 6.15, 13.47], [1.34, 3.62, 13.76], [4.04, 3.62, 14.28], [3.3, 6.15, 14.57], [4.77, 1.1, 14.57], [5.22, 6.47, 15.31], [2.85, 0.77, 15.31], [2.53, 4.4, 15.31], [0.16, 2.85, 15.31], [0.61, 4.72, 16.06], [2.08, 2.53, 16.06], [1.34, 0.0, 16.34], [4.04, 0.0, 16.87], [4.77, 2.53, 17.15], [3.3, 4.72, 17.15], [2.85, 2.85, 17.9], [5.22, 4.4, 17.9], [0.16, 0.77, 17.9], [2.53, 6.47, 17.9], [2.08, 1.1, 18.64], [0.61, 6.15, 18.64], [1.34, 3.62, 18.93], [4.04, 3.62, 19.46], [3.3, 6.15, 19.74], [4.77, 1.1, 19.74], [5.22, 6.47, 20.49], [2.85, 0.77, 20.49], [2.53, 4.4, 20.49], [0.16, 2.85, 20.49], [0.61, 4.72, 21.23], [2.08, 2.53, 21.23], [1.34, 0.0, 21.52], [4.04, 0.0, 22.04], [4.77, 2.53, 22.33], [3.3, 4.72, 22.33], [2.85, 2.85, 23.08], [5.22, 4.4, 23.08], [0.16, 0.77, 23.08], [2.53, 6.47, 23.08], [2.08, 1.1, 23.82], [0.61, 6.15, 23.82], [1.34, 3.62, 24.1], [4.03, 3.63, 24.64], [3.3, 6.15, 24.92], [4.79, 1.11, 24.92], [5.22, 6.48, 25.66], [2.87, 0.76, 25.66], [2.51, 4.4, 25.67], [0.15, 2.86, 25.68], [0.58, 4.72, 26.38], [2.09, 2.53, 26.41], [1.39, 7.21, 26.63], [4.01, 0.02, 27.22], [4.75, 2.61, 27.53], [3.24, 4.72, 27.52], [2.76, 2.87, 28.33], [5.21, 4.48, 28.3], [0.1, 0.86, 28.24], [2.48, 6.49, 28.31], [2.0, 1.1, 29.01], [0.57, 6.26, 29.01], [1.37, 3.85, 29.24], [1.94, 3.5, 41.4], [1.15, 7.13, 41.4], [2.93, 1.42, 40.64], [0.16, 5.03, 40.64], [2.87, 5.57, 40.48], [0.23, 1.95, 40.48], [3.92, 3.49, 39.53], [4.56, 7.11, 39.53], [1.82, 1.66, 38.49], [1.28, 5.28, 38.49], [2.9, 6.88, 37.55], [0.2, 3.25, 37.55], [2.89, 3.68, 37.28], [0.21, 0.05, 37.28], [3.93, 1.63, 36.38], [4.55, 5.25, 36.39], [1.88, 7.1, 35.33], [1.21, 3.48, 35.33], [2.9, 5.03, 34.41], [0.2, 1.42, 34.41], [2.9, 1.87, 34.16], [0.19, 5.53, 34.15], [3.87, 7.05, 33.16], [4.59, 3.45, 33.2], [1.83, 5.21, 32.22], [1.17, 1.57, 32.19], [2.95, 3.12, 31.34], [0.1, 6.62, 31.26], [2.74, 0.11, 30.94], [0.25, 3.59, 30.89], [3.7, 5.17, 30.2], [4.57, 1.51, 30.25]], "largest_force_eV_per_A": 0.048}, "notes_on_the_results": {"warnings": ["The slab of Rh₂O₃ carries a field, by which its levels are put 0.19 eV higher at the interface than in its middle. The values are less sure for that.", "Alone, the slab of Rh₂O₃ has states deep in its gap, as a face that isn't fully reconstructed does. Its bare levels, the dipole and the work may therefore be far from a real surface's, and so may the line-up where the crystals hardly bond."]}, "run_times": ["structure search with the learned potential PET-MAD and D3 (122 atoms): 235 s on 16 vCPUs (Intel Xeon).", "r²SCAN+rVV10 potentials and edges of a bulk crystal in our DFT code (20 atoms): 10 s on 16 vCPUs (AMD EPYC).", "HSE06 band edges of a bulk crystal in our DFT code (20 atoms): 6 s on 60 vCPUs (AMD EPYC).", "r²SCAN+rVV10 relaxation of a slab in our DFT code, 3 runs (32 to 122 atoms): 65 to 852 s each on 16 vCPUs (Intel Xeon).", "r²SCAN+rVV10 single point of a slab in our DFT code (122 atoms): 217 s on 60 vCPUs (Intel Xeon).", "r²SCAN+rVV10 single point of a slab in our DFT code, 2 runs (32 to 90 atoms): 98 to 478 s each on 16 vCPUs (Intel Xeon)."]}